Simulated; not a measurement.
{"material": "P4/mmm TiAl(101) on Pc Ag₂ZnSiS₄(010)", "family": "metals on semiconductors and insulators", "design": {"substrate": "Ag2ZnSiS4", "film": "TiAl", "fit": 1}, "method": "One abrupt interface between two stoichiometric slabs in vacuum, at 0 K, with the film strained to the substrate. Indices are on the axes of each space group's standard setting. Each crystal was relaxed beforehand in r²SCAN+rVV10 in VASP. The learned potential PET-MAD ranked its faces and endings, and with D3 chose the arrangement, and but for magnetic metals and some other magnets set the film's thinning and inner displacements and each slab's far face, which DFT holds as they are. r²SCAN+rVV10 in our DFT code (PAW, 480 eV, dipole correction) relaxed up to 6 Å on each side of the interface, and the same atoms of each slab alone, for up to three pairs of endings. The values are those of the pair with the highest work of separation less the cost of its two cuts, which is the potential's less what the bare slabs gain in DFT. Band edges are those of the unstrained bulk crystals in HSE06, plus any spin–orbit shift from r²SCAN in VASP, lined up by the atoms' potentials in each slab's middle, and followed to the interface along any field there.", "check_against_measurements": {"summary": "The barriers were compared with published measurements on 249 pairs, whatever face was measured and with a pair's two barriers related by its measured gap, and were 0.45 eV off for electrons and 0.53 for holes (root mean square), with the largest misses on wide gaps. Their differences between two substrates under one metal beat predicting none, though for electrons only narrowly without the gaps of over 5 eV, but those between two metals on one substrate didn't: they were 0.44 eV off against 0.38, though 70% of those measured at 0.2 eV or more had the right sign. The works were compared with those of 62 pairs, mostly from liquid drops on ceramics or glass and then raised by 28% (the median by which the solid metals' calculated surface energies exceed their liquids' measured surface tensions), and were 0.76 J/m² too high on average, most of all on nitrides, SiC and diamond, and their differences were worse than predicting none (1.04 against 0.54 J/m²). The dipole is unchecked. Where two metals' barriers were calculated to differ by 0.65 eV or more, the measured difference was typically a third of that, so a ranking of metals is the calculation's, and may not hold in real contacts. The 25 electron barriers that were calculated at 0.6 eV or less, with 1.5 eV or more for holes, were 0.5 eV too low on average. About a fifth of the library was added after this comparison: most of its magnets, ordered alloys and semimetals, every crystal of over 24 atoms, and those with Pr, Nd or a noble gas. Eleven electron barriers with those metals, seven of them Cr's, were then 0.77 eV off, or 0.43 without Cr on BN, which was 2.2 eV too low. Three more were stopped unfinished.", "properties": {"electron barrier": {"bar": "missed, with an error in a change of substrate of 0.63 eV, against a bar of 0.40 and 1.31 for predicting no change", "least_change_taken_as_resolved": "0.65 eV"}, "hole barrier": {"bar": "missed, with an error in a change of substrate of 0.80 eV, against a bar of 0.40 and 1.71 for predicting no change", "least_change_taken_as_resolved": "0.8 eV"}}, "failed": {"a barrier's change between two metals on one substrate": "an error of 0.44 eV, against a bar of 0.40 and 0.38 for predicting no change", "work of separation": "an error in a change of 1.04 J/m², against a bar of 0.45 and 0.54 for predicting no change"}}, "warnings": ["Nothing tests whether the two crystals would react, or whether this interface could be grown. Other faces, endings or oxygen contents can give very different values."], "caution": "Some of these results are doubtful; see the notes after them.", "substrate": {"formula": "Ag2ZnSiS4", "space_group": "Pc", "lattice_lengths_A": [6.402, 6.529, 10.095], "face": "(010)", "cells_in_the_ending": 1, "outer_planes_before_relaxing": "AgZnS₂, SiS at 1.0 Å, AgS at 1.3 Å", "hse06_gap_eV": 2.98, "r2scan_rvv10_gap_without_spin_orbit_coupling_eV": 2.24, "spin_orbit_coupling_included": true, "bare_ionisation_energy_eV": 6.69, "bare_electron_affinity_eV": 3.7}, "film": {"formula": "TiAl", "space_group": "P4/mmm", "lattice_lengths_A": [2.806, 2.806, 4.061], "face": "(101)", "cells_in_the_ending": 1, "outer_planes_before_relaxing": "TiAl, TiAl at 2.3 Å", "note": "The lattice lengths are the unstrained crystal's, and the bare levels the strained film's.", "bare_work_function_eV": 4.35}, "fit": "11 cells of TiAl(101) on 3 of Ag₂ZnSiS₄(010), with [2-1-2] along [001], in 150.9 Å² and 254 atoms; the film is strained by +3.4% and −4.2% in the plane and +0.3% along its normal", "values": {"electron_barrier_eV": 1.29, "hole_barrier_eV": 1.69, "work_of_separation_J_per_m2": 1.5, "shortest_distance_across_A": 2.52, "interface_dipole_eV": -0.64}, "standard_errors": {}, "definitions": {"electron_barrier_eV": "The substrate's conduction edge less the Fermi level.", "hole_barrier_eV": "The Fermi level less the substrate's valence edge.", "work_of_separation_J_per_m2": "The energy to part the interface into two relaxed slabs, with the film still strained.", "shortest_distance_across_A": "The shortest distance between an atom of the substrate and one of the film.", "interface_dipole_eV": "How far joining raises the film's levels against the substrate's, from where a common vacuum level puts them."}, "search": ["the learned potential PET-MAD, with D3's dispersion, relaxed 32 placings, and has a work of separation of 1.55 J/m² for this one", "Ag₂ZnSiS₄ ends, before relaxing and in one cell of its face, in AgZnS₂, SiS at 1.0 Å, AgS at 1.3 Å", "TiAl ends, before relaxing and in one cell of its face, in TiAl, TiAl at 2.3 Å", "TiAl's (101) is (111) on the fcc-like axes that are often used for it"], "other_endings": [], "bonding": "shortest distance across 2.52 Å (Ti–S, the film's atom first); contacts within 1.17 times their covalent radii and 0.7 Å of both atoms' shortest: Ti–S 7.3 per nm² at 2.52–2.85 Å, Al–S 1.3 per nm² at 2.55–2.56 Å, Al–Ag 3.3 per nm² at 2.57–2.66 Å, Al–Zn 2.0 per nm² at 2.59–2.65 Å, Ti–Ag 6.6 per nm² at 2.66–3.11 Å, Ti–Zn 3.3 per nm² at 2.76–3.09 Å", "structure": {"cell_A": [[6.337, 7.858, 0.0], [-12.869, 7.858, 0.0], [0.0, 0.0, 43.2]], "symbols": "S Ag S Zn S Si Ag S S Ag Si S Zn S Ag S S Ag S Zn S Si Ag S S Ag Si S Zn S Ag S S Ag S Zn S Si Ag S S Ag Si S Zn S Ag S S Ag S Zn S Si Ag S S Ag Si S Zn S Ag S S Ag S Zn S Si Ag S S Ag Si S Zn S Ag S S Ag S Zn S Si Ag S S Ag Si S Zn S Ag S S Ag S Zn S Si Ag S S Ag Si S Zn S Ag S S Ag S Zn S Si Ag S S Ag Si S Zn S Ag S S Ag S Zn S Si Ag S S Ag Si S Zn S Ag S Ti Al Ti Al Ti Al Ti Al Ti Al Ti Al Ti Al Ti Al Ti Al Ti Al Ti Al Ti Al Ti Al Ti Al Ti Al Ti Al Ti Al Ti Al Ti Al Ti Al Ti Al Ti Al Ti Al Ti Al Ti Al Ti Al Ti Al Ti Al Ti Al Ti Al Ti Al Ti Al Ti Al Ti Al Ti Al Ti Al Ti Al Ti Al Ti Al Ti Al Ti Al Ti Al Ti Al Ti Al Ti Al Ti Al Ti Al Ti Al Ti Al Ti Al Ti Al Ti Al Ti Al Ti Al Ti Al", "substrate_atoms": 144, "positions_from_the_learned_potential_A": [[-9.11, 6.22, 6.98], [-6.87, 5.83, 7.86], [-2.43, 9.7, 7.31], [-0.31, 9.74, 8.05], [-5.38, 7.92, 7.91], [-3.23, 7.89, 8.12], [-3.12, 11.98, 8.33], [-5.72, 11.69, 8.68], [-9.02, 7.84, 10.21], [-6.53, 15.69, 10.26], [-6.46, 11.84, 10.69], [-2.19, 11.93, 10.75], [-9.61, 5.99, 11.46], [-5.62, 13.62, 11.51], [-3.38, 9.84, 11.52], [-5.87, 10.03, 11.65], [-9.03, 6.13, 13.73], [-6.54, 5.9, 13.87], [-2.41, 9.65, 13.89], [-0.09, 9.88, 13.9], [-5.38, 8.0, 14.66], [-3.25, 7.89, 14.76], [-3.3, 11.79, 14.96], [-5.82, 11.73, 15.13], [-8.99, 7.8, 16.78], [-6.53, 15.72, 16.95], [-6.48, 11.82, 17.16], [-2.21, 11.93, 17.26], [-9.66, 5.96, 18.01], [-5.65, 13.58, 18.03], [-3.37, 9.83, 18.05], [-5.86, 10.06, 18.18], [-9.03, 6.2, 20.24], [-6.55, 5.94, 20.36], [-2.32, 9.61, 20.39], [-0.0, 9.91, 20.49], [-5.29, 7.99, 21.19], [-3.15, 7.87, 21.25], [-3.16, 11.8, 21.24], [-5.66, 11.68, 21.64], [-8.93, 7.85, 23.31], [5.89, 7.73, 24.66], [-6.34, 11.7, 23.64], [-2.38, 11.94, 23.68], [-9.48, 6.11, 24.78], [-5.62, 13.33, 24.85], [-2.36, 9.6, 24.78], [-5.57, 10.06, 24.9], [3.69, 6.22, 6.98], [-6.94, 13.69, 7.86], [-8.83, 9.7, 7.31], [-6.71, 9.74, 8.05], [-11.79, 7.92, 7.91], [-9.63, 7.89, 8.12], [-9.52, 11.98, 8.33], [0.75, 3.83, 8.68], [3.79, 7.84, 10.21], [-0.06, 7.83, 10.26], [0.01, 3.99, 10.69], [-8.59, 11.93, 10.75], [3.19, 5.99, 11.46], [0.85, 5.76, 11.51], [-9.78, 9.84, 11.52], [0.6, 2.17, 11.65], [3.78, 6.13, 13.73], [-6.61, 13.76, 13.87], [-8.81, 9.65, 13.89], [-6.49, 9.88, 13.9], [-11.78, 8.0, 14.66], [-9.65, 7.89, 14.76], [-9.7, 11.79, 14.96], [0.65, 3.87, 15.13], [3.82, 7.8, 16.78], [-0.06, 7.86, 16.95], [-0.02, 3.97, 17.16], [-8.61, 11.93, 17.26], [3.14, 5.96, 18.01], [0.82, 5.72, 18.03], [-9.78, 9.83, 18.05], [0.61, 2.2, 18.18], [3.8, 6.24, 20.22], [-6.56, 13.77, 20.42], [-8.77, 9.61, 20.38], [-6.45, 9.85, 20.42], [-11.82, 7.98, 21.41], [-9.71, 7.93, 21.3], [-9.58, 11.83, 21.19], [0.79, 3.86, 21.48], [3.74, 7.78, 23.31], [-0.12, 7.6, 24.65], [0.23, 3.65, 23.5], [-8.43, 11.96, 23.47], [3.75, 5.96, 24.76], [1.19, 5.06, 24.83], [-9.23, 9.99, 24.73], [1.0, 1.93, 24.54], [-2.71, 6.22, 6.98], [-0.47, 5.83, 7.86], [-2.36, 1.84, 7.31], [-0.25, 1.88, 8.05], [1.02, 7.92, 7.91], [3.17, 7.89, 8.12], [-3.05, 4.12, 8.33], [-5.66, 3.83, 8.68], [-2.61, 7.84, 10.21], [-6.47, 7.83, 10.26], [-6.39, 3.99, 10.69], [-2.12, 4.07, 10.75], [-3.21, 5.99, 11.46], [-5.55, 5.76, 11.51], [3.02, 9.84, 11.52], [0.53, 10.03, 11.65], [-2.62, 6.13, 13.73], [-0.14, 5.9, 13.87], [-2.35, 1.79, 13.89], [-0.02, 2.03, 13.9], [1.03, 8.0, 14.66], [3.15, 7.89, 14.76], [-3.23, 3.93, 14.96], [-5.75, 3.87, 15.13], [-2.59, 7.8, 16.78], [-6.47, 7.86, 16.95], [-6.42, 3.97, 17.16], [-2.14, 4.07, 17.26], [-3.26, 5.96, 18.01], [-5.58, 5.72, 18.03], [3.03, 9.83, 18.05], [0.54, 10.06, 18.18], [-2.55, 6.11, 20.21], [-0.04, 6.07, 20.42], [-2.35, 1.82, 20.42], [0.01, 1.93, 20.42], [0.97, 8.09, 21.52], [3.09, 7.95, 21.28], [-3.3, 3.98, 21.35], [-5.77, 4.02, 21.82], [-2.48, 7.65, 23.27], [-6.4, 8.12, 23.4], [-6.61, 4.28, 23.76], [-1.89, 3.92, 23.48], [-2.23, 5.81, 24.75], [-6.19, 6.07, 24.97], [-2.67, 1.94, 24.81], [0.57, 10.61, 25.05], [-5.2, 9.0, 36.11], [-8.07, 8.62, 36.22], [-7.87, 6.96, 33.83], [-6.73, 9.48, 33.85], [-6.51, 7.83, 31.54], [-5.37, 10.33, 31.54], [-5.18, 8.7, 29.23], [-8.06, 8.3, 29.26], [-7.79, 6.57, 26.95], [-6.83, 9.13, 26.9], [-6.97, 11.14, 36.11], [-9.83, 10.77, 36.22], [-9.63, 9.11, 33.83], [-8.49, 11.62, 33.85], [-8.27, 9.98, 31.54], [-7.13, 12.48, 31.54], [-6.94, 10.8, 29.19], [-9.85, 10.48, 29.19], [-9.61, 8.72, 27.05], [-8.53, 11.29, 26.93], [-9.25, 6.14, 36.11], [-5.78, 13.62, 36.22], [-5.58, 11.96, 33.83], [-10.78, 6.62, 33.85], [-4.22, 12.83, 31.54], [-9.42, 7.47, 31.54], [-9.17, 5.82, 29.3], [-5.78, 13.3, 29.24], [-5.58, 11.68, 26.9], [-4.35, 14.15, 27.1], [4.14, 5.42, 36.11], [1.27, 5.05, 36.22], [1.48, 3.39, 33.83], [2.61, 5.9, 33.85], [2.83, 4.26, 31.54], [3.97, 6.76, 31.54], [-8.65, 12.97, 29.27], [1.26, 4.74, 29.19], [1.46, 3.14, 26.71], [2.69, 5.61, 27.07], [-11.02, 8.28, 36.11], [5.32, 7.91, 36.22], [-7.34, 14.11, 33.83], [0.32, 0.9, 33.85], [-5.99, 14.98, 31.54], [-11.18, 9.62, 31.54], [-10.96, 7.96, 29.28], [5.35, 7.59, 29.24], [-7.26, 13.77, 26.93], [0.34, 0.58, 27.02], [2.38, 7.57, 36.11], [-0.49, 7.2, 36.22], [-0.29, 5.54, 33.83], [0.85, 8.05, 33.85], [1.07, 6.4, 31.54], [2.21, 8.9, 31.54], [2.44, 7.26, 29.26], [-0.49, 6.9, 29.22], [-0.24, 5.28, 26.86], [0.91, 7.76, 27.03], [0.09, 2.57, 36.11], [-2.78, 2.19, 36.22], [3.76, 8.39, 33.83], [-1.44, 3.05, 33.85], [-1.22, 1.4, 31.54], [-0.08, 3.9, 31.54], [0.15, 2.25, 29.19], [-2.74, 1.89, 29.24], [3.83, 8.04, 26.98], [-1.44, 2.76, 26.95], [0.61, 9.71, 36.11], [-2.25, 9.34, 36.22], [-2.05, 7.68, 33.83], [-0.92, 10.19, 33.85], [-0.7, 8.55, 31.54], [0.45, 11.05, 31.54], [0.64, 9.42, 29.23], [-2.27, 9.05, 29.24], [-2.05, 7.4, 26.97], [-0.95, 9.87, 26.96], [-1.68, 4.71, 36.11], [-4.54, 4.34, 36.22], [-4.34, 2.68, 33.83], [-3.2, 5.19, 33.85], [-2.98, 3.55, 31.54], [-1.84, 6.05, 31.54], [-1.62, 4.41, 29.23], [-4.53, 4.04, 29.26], [2.07, 10.24, 27.01], [-3.18, 4.92, 27.0], [-1.15, 11.85, 36.11], [-4.02, 11.48, 36.22], [-3.81, 9.82, 33.83], [-2.68, 12.33, 33.85], [-2.46, 10.69, 31.54], [-7.65, 5.33, 31.54], [-1.11, 11.55, 29.22], [-4.02, 11.2, 29.23], [-3.88, 9.54, 27.01], [-2.68, 12.0, 26.95], [-3.44, 6.85, 36.11], [-6.3, 6.48, 36.22], [-6.1, 4.82, 33.83], [-4.97, 7.33, 33.85], [-4.75, 5.69, 31.54], [-3.6, 8.19, 31.54], [-3.39, 6.56, 29.26], [-6.28, 6.17, 29.22], [-6.01, 4.51, 26.95], [-4.88, 7.06, 26.98]], "relaxed_positions_A": [[-9.11, 6.22, 6.98], [-6.87, 5.83, 7.86], [-2.43, 9.7, 7.31], [-0.31, 9.74, 8.05], [-5.38, 7.92, 7.91], [-3.23, 7.89, 8.12], [-3.12, 11.98, 8.33], [-5.72, 11.69, 8.68], [-9.02, 7.84, 10.21], [-6.53, 15.69, 10.26], [-6.46, 11.84, 10.69], [-2.19, 11.93, 10.75], [-9.61, 5.99, 11.46], [-5.62, 13.62, 11.51], [-3.38, 9.84, 11.52], [-5.87, 10.03, 11.65], [-9.03, 6.13, 13.73], [-6.54, 5.9, 13.87], [-2.41, 9.65, 13.89], [-0.09, 9.88, 13.9], [-5.38, 8.0, 14.66], [-3.25, 7.89, 14.76], [-3.3, 11.79, 14.96], [-5.82, 11.73, 15.13], [-8.99, 7.8, 16.78], [-6.53, 15.72, 16.95], [-6.48, 11.82, 17.16], [-2.21, 11.93, 17.26], [-9.66, 5.96, 18.01], [-5.65, 13.58, 18.03], [-3.37, 9.83, 18.05], [-5.86, 10.06, 18.18], [-9.02, 6.19, 20.23], [-6.55, 5.92, 20.37], [-2.34, 9.62, 20.38], [-0.02, 9.9, 20.49], [-5.31, 7.99, 21.16], [-3.17, 7.86, 21.24], [-3.19, 11.81, 21.26], [-5.69, 11.71, 21.62], [-8.94, 7.82, 23.29], [5.83, 7.75, 24.76], [-6.35, 11.7, 23.63], [-2.4, 11.88, 23.68], [-9.45, 6.07, 24.82], [-5.63, 13.31, 24.88], [-2.39, 9.5, 24.84], [-5.56, 10.06, 24.88], [3.69, 6.22, 6.98], [-6.94, 13.69, 7.86], [-8.83, 9.7, 7.31], [-6.71, 9.74, 8.05], [-11.79, 7.92, 7.91], [-9.63, 7.89, 8.12], [-9.52, 11.98, 8.33], [0.75, 3.83, 8.68], [3.79, 7.84, 10.21], [-0.06, 7.83, 10.26], [0.01, 3.99, 10.69], [-8.59, 11.93, 10.75], [3.19, 5.99, 11.46], [0.85, 5.76, 11.51], [-9.78, 9.84, 11.52], [0.6, 2.17, 11.65], [3.78, 6.13, 13.73], [-6.61, 13.76, 13.87], [-8.81, 9.65, 13.89], [-6.49, 9.88, 13.9], [-11.78, 8.0, 14.66], [-9.65, 7.89, 14.76], [-9.7, 11.79, 14.96], [0.65, 3.87, 15.13], [3.82, 7.8, 16.78], [-0.06, 7.86, 16.95], [-0.02, 3.97, 17.16], [-8.61, 11.93, 17.26], [3.14, 5.96, 18.01], [0.82, 5.72, 18.03], [-9.78, 9.83, 18.05], [0.61, 2.2, 18.18], [3.81, 6.23, 20.21], [-6.56, 13.81, 20.42], [-8.78, 9.62, 20.38], [-6.46, 9.87, 20.42], [-11.82, 8.0, 21.39], [-9.7, 7.93, 21.3], [-9.61, 11.83, 21.23], [0.77, 3.88, 21.48], [3.74, 7.77, 23.29], [-0.18, 7.55, 24.79], [0.22, 3.64, 23.5], [-8.45, 11.95, 23.5], [3.73, 5.97, 24.8], [1.22, 5.01, 24.86], [-9.18, 9.93, 24.81], [1.01, 1.91, 24.53], [-2.71, 6.22, 6.98], [-0.47, 5.83, 7.86], [-2.36, 1.84, 7.31], [-0.25, 1.88, 8.05], [1.02, 7.92, 7.91], [3.17, 7.89, 8.12], [-3.05, 4.12, 8.33], [-5.66, 3.83, 8.68], [-2.61, 7.84, 10.21], [-6.47, 7.83, 10.26], [-6.39, 3.99, 10.69], [-2.12, 4.07, 10.75], [-3.21, 5.99, 11.46], [-5.55, 5.76, 11.51], [3.02, 9.84, 11.52], [0.53, 10.03, 11.65], [-2.62, 6.13, 13.73], [-0.14, 5.9, 13.87], [-2.35, 1.79, 13.89], [-0.02, 2.03, 13.9], [1.03, 8.0, 14.66], [3.15, 7.89, 14.76], [-3.23, 3.93, 14.96], [-5.75, 3.87, 15.13], [-2.59, 7.8, 16.78], [-6.47, 7.86, 16.95], [-6.42, 3.97, 17.16], [-2.14, 4.07, 17.26], [-3.26, 5.96, 18.01], [-5.58, 5.72, 18.03], [3.03, 9.83, 18.05], [0.54, 10.06, 18.18], [-2.56, 6.11, 20.2], [-0.05, 6.08, 20.42], [-2.36, 1.84, 20.41], [-0.01, 1.95, 20.42], [0.98, 8.08, 21.49], [3.1, 7.95, 21.27], [-3.3, 3.99, 21.39], [-5.78, 4.0, 21.82], [-2.51, 7.61, 23.24], [-6.41, 8.1, 23.39], [-6.64, 4.26, 23.76], [-1.89, 3.92, 23.53], [-2.24, 5.83, 24.82], [-6.23, 6.05, 24.97], [-2.67, 1.9, 24.87], [0.58, 10.63, 25.07], [-5.18, 9.02, 36.19], [-8.05, 8.65, 36.3], [-7.84, 6.99, 33.91], [-6.71, 9.5, 33.94], [-6.49, 7.86, 31.62], [-5.35, 10.36, 31.62], [-5.19, 8.7, 29.3], [-8.04, 8.32, 29.32], [-7.78, 6.59, 27.01], [-6.83, 9.15, 26.9], [-6.95, 11.17, 36.19], [-9.81, 10.79, 36.3], [-9.61, 9.13, 33.91], [-8.47, 11.64, 33.94], [-8.25, 10.0, 31.62], [-7.11, 12.5, 31.62], [-6.95, 10.82, 29.22], [-9.84, 10.49, 29.27], [-9.59, 8.74, 27.15], [-8.54, 11.31, 26.99], [-9.23, 6.17, 36.19], [-5.76, 13.65, 36.3], [-5.56, 11.99, 33.91], [-10.76, 6.64, 33.94], [-4.2, 12.86, 31.62], [-9.4, 7.5, 31.62], [-9.17, 5.84, 29.38], [-5.76, 13.3, 29.31], [-5.55, 11.69, 26.88], [-4.34, 14.16, 27.16], [4.16, 5.45, 36.19], [1.3, 5.08, 36.3], [1.5, 3.42, 33.91], [2.63, 5.93, 33.94], [2.85, 4.29, 31.62], [4.0, 6.79, 31.62], [-8.65, 12.97, 29.35], [1.28, 4.75, 29.27], [1.47, 3.14, 26.69], [2.69, 5.61, 27.14], [-11.0, 8.31, 36.19], [5.35, 7.94, 36.3], [-7.32, 14.13, 33.91], [0.34, 0.93, 33.94], [-5.97, 15.0, 31.62], [-11.16, 9.64, 31.62], [-10.97, 7.97, 29.35], [5.36, 7.6, 29.32], [-7.26, 13.76, 26.99], [0.35, 0.59, 27.08], [2.4, 7.59, 36.19], [-0.47, 7.22, 36.3], [-0.27, 5.56, 33.91], [0.87, 8.07, 33.94], [1.09, 6.43, 31.62], [2.23, 8.93, 31.62], [2.43, 7.25, 29.34], [-0.47, 6.9, 29.3], [-0.23, 5.29, 26.92], [0.93, 7.78, 27.1], [0.11, 2.59, 36.19], [-2.76, 2.22, 36.3], [3.78, 8.42, 33.91], [-1.42, 3.07, 33.94], [-1.2, 1.43, 31.62], [-0.06, 3.93, 31.62], [0.13, 2.26, 29.22], [-2.75, 1.9, 29.32], [3.86, 8.04, 27.09], [-1.48, 2.76, 27.02], [0.63, 9.74, 36.19], [-2.23, 9.36, 36.3], [-2.03, 7.71, 33.91], [-0.9, 10.22, 33.94], [-0.68, 8.57, 31.62], [0.47, 11.07, 31.62], [0.61, 9.42, 29.28], [-2.27, 9.06, 29.32], [-2.02, 7.41, 27.08], [-0.95, 9.9, 26.98], [-1.65, 4.74, 36.19], [-4.52, 4.36, 36.3], [-4.32, 2.7, 33.91], [-3.18, 5.22, 33.94], [-2.96, 3.57, 31.62], [-1.82, 6.07, 31.62], [-1.64, 4.41, 29.3], [-4.52, 4.05, 29.32], [2.07, 10.27, 27.07], [-3.18, 4.93, 27.07], [-1.13, 11.88, 36.19], [-4.0, 11.51, 36.3], [-3.79, 9.85, 33.91], [-2.66, 12.36, 33.94], [-2.44, 10.72, 31.62], [-7.63, 5.36, 31.62], [-1.12, 11.56, 29.26], [-4.01, 11.21, 29.3], [-3.84, 9.56, 27.1], [-2.7, 12.03, 27.03], [-3.42, 6.88, 36.19], [-6.28, 6.51, 36.3], [-6.08, 4.85, 33.91], [-4.95, 7.36, 33.94], [-4.73, 5.72, 31.62], [-3.58, 8.22, 31.62], [-3.4, 6.56, 29.35], [-6.26, 6.18, 29.29], [-5.99, 4.52, 26.95], [-4.86, 7.07, 27.02]], "largest_force_eV_per_A": 0.033}, "notes_on_the_results": {"known_limit": "The crystals have begun to react or mix, which the values include, where atoms have lost at least half of their shortest bonds to their own crystal and are bonded to the other: 1 S of Ag₂ZnSiS₄ (from Zn to Ti). Against measurements of liquid metals on crystals with a gap, this method's works of separation did worse than predicting no change. They are those of ideal, clean faces, and can be many times the measured ones, above all on diamond, SiC and nitrides.", "warnings": ["The joined cell has rearranged, moving an atom of Ag in Ag₂ZnSiS₄ by 1.4 Å, and another search could end elsewhere."]}, "run_times": ["structure search with the learned potential PET-MAD and D3 (254 atoms): 602 s on 16 vCPUs (AMD EPYC).", "r²SCAN+rVV10 potentials and edges of a bulk crystal in our DFT code (16 atoms): 14 s on 16 vCPUs (AMD EPYC).", "HSE06 band edges of a bulk crystal in our DFT code (16 atoms): 9 s on 16 vCPUs (AMD EPYC).", "r²SCAN+rVV10 relaxation of a slab in our DFT code, 3 runs (110 to 254 atoms): 92 to 981 s each on 16 vCPUs (AMD EPYC, Intel Xeon).", "r²SCAN+rVV10 single point of a slab in our DFT code (254 atoms): 480 s on 60 vCPUs (AMD EPYC).", "r²SCAN+rVV10 single point of a slab in our DFT code, 2 runs (110 to 144 atoms): 86 to 511 s each on 16 vCPUs (AMD EPYC, Intel Xeon)."]}